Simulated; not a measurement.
{"film": "amorphous InGaZnO₄ of low density (5.24 g/cm³)", "defect": "one added O", "series": "Added O atoms in amorphous InGaZnO₄ of low density (5.24 g/cm³), from site to site", "method": "Plane-wave PAW DFT in our DFT code, at the one k-point (¼, ¼, ¼) and at the film's own fixed lattice. r²SCAN found the structures, with the middle of a smooth cutoff at 330 eV in the searches and then at 540 eV. HSE06, DD-PBE0 and HISS are single points at those structures, at 510 eV. DD-PBE0 has 1/ε∞ = 0.307 of exact exchange, by the film's calculated ε∞, and HISS is a double range-separated hybrid. An even number of electrons was relaxed without spin, and then tested for a lower magnetic state in r²SCAN, but in the hybrids only at a peroxide's saddles with a narrow gap. \"HSE06, relaxed\" is no single point, but has each structure converged again in HSE06. At each charge DFT relaxed starting structures about the site. Where a first round of those gave a form of the wanted sort, with an even number of electrons, a learned potential proposed more. The lowest form of that sort was taken, which needn't be the lowest in the cell. Where hops were searched, it then settled, step by step, into any lower minimum that it reaches with its charge kept, either over less than 0.2 eV or, if that minimum is no hop away, by a way no higher than its lowest hop. The film wasn't annealed about it. At −2 the added O is an oxide ion like the rest, and is taken to be the one that is left over when all O are matched to the perfect film's sites by the least movement. At 0 two O are bonded, as a peroxide. The first starts lay within about 3.5 Å of the chosen O, and were followed wherever they relaxed to. The charge −1, which has one hole within 4.2 Å of the added O, was searched from their forms. A single hole counts as trapped if two atoms have at least 0.45 of its spin in r²SCAN, by Hirshfeld's moments. r²SCAN tends to spread a hole, and to distort the film too little about it. It may find none where a hybrid would, and the hybrids' single points may bind one too weakly. That, or a missed form, would make the correlation energy U too low. So a hole was also relaxed in HSE06 directly, with the metals pushed back from one O near the defect, and the spin set there. It began from r²SCAN's lowest minimum, or from the form with no hole, and r²SCAN's starts may include its result. In \"HSE06, relaxed\", levels and comparisons between sites take the lower of the two forms, unless that hole went over 4.2 Å away. Where it's over 0.1 eV the lower, those comparisons leave out the other methods' values that involve this charge, as a film's means always do. They leave out those values in every method where HSE06's hole didn't stay at the defect, and r²SCAN's lies over 0.2 eV above one that spread or went elsewhere. A hop moves the defect by over 1.5 Å, or changes which anions are bonded to each other. It keeps its charge all the way, and in r²SCAN has a barrier back of at least 0.15 eV. Ways on which the charge leaves for a band weren't aimed at, and don't count. An oxide ion often moves by pushing on the next, so any O within 3 Å of it may make that move. But where the spare's own place moves no more than 1.5 Å, it's called a rearrangement, and isn't ranked among the ion's hops. A peroxide's paths were searched without spin, so a lower one on which its two holes part would be missed. A hop's barrier is r²SCAN's highest saddle over the start, with no zero-point energy or correction for images. Where it has several, those within 0.1 eV of that one were tested too, and some lower ones, as where its prefactor is large. So was every saddle at which a peroxide's bond is over 1.6 Å long, or shared with a third O, as the hybrids raise those. Its rate adds the waiting time over any of them that lengthens the wait by a quarter or more in some method. An untested one may still be the slowest. A rate is along that one way, and counts no time in any minimum but the start. A hop's end may fall further. A single hop may be undone, so these aren't the activation energies of diffusion. Climbing-image nudged elastic bands (NEBs) ran towards the likeliest neighbouring minima. A saddle was sought at each hump, and any that converged was relaxed down both sides, until saddles, or NEBs with no hump, joined the two ends, or a few rounds had run. The lowest hops found are given, with each sort of end in turn. Rates are from harmonic transition-state theory with quantum modes and no thermal expansion, times Skodje and Truhlar's tunnelling factor for a parabolic barrier. A prefactor is one saddle's rate divided by exp(−barrier/kT), so it includes the zero-point energy, which the barrier leaves out. Every method's rate has r²SCAN's prefactor, in which any other mode within 15 cm⁻¹ of zero counts as 15. The modes are the whole cell's, at the lower cutoff. Structures and charges are r²SCAN's. A way that was still unjoined after a few rounds of NEBs was dropped, unless those put it under every joined hop, in which case more were run. In, Ga and Zn count as bonded to O, F or N within 2.65, 2.35 and 2.5 Å, and to Cl within 0.35 more. Two anions are bonded within 2.1 Å, or 2.3 with Cl. A metal's count of O leaves out an added O₂. Its bond to O is broken or made if it passes that length by 0.15 Å on both sides.", "film's_making": "The film is modelled by 8 cubic, periodic and stoichiometric cells of 168 atoms, with no surface and no hydrogen of their own. A learned potential cooled each from a melt, at 10 K/ps from 1,900 to 700 K, in a swollen box that it then released, which left it less dense, with wider voids. r²SCAN relaxed the cells to zero pressure, though a cube keeps a shear stress of about 1 GPa, and aged them: it put a vacancy (neutral, and +2) or a proton at each O, or a hydride beside each metal atom, relaxed, undid that and relaxed again, and kept any form that was over 0.04 eV lower with no O–O or metal–metal bond. A wider search can still find lower ones. A sputtered or ALD film isn't made so, and its structure may differ.", "known_errors": "At 14 sites of seven such defects in two compositions, r²SCAN's search was repeated with about twice the starts and paths. Two, of F and Cl in an O's place, found lower starts and hadn't ended. Of the others' 14 lowest barriers, eight stayed within 0.05 eV, and six fell, by 3 to 23%, so a lower hop is often missed. Converged again in cells four times as large, in r²SCAN at the lower cutoff, 13 barriers moved by 0.06 eV (root mean square; 4% of their mean), and one of them by about 20%. Another, which moves 26 atoms, didn't converge there. At the same structures, 94 r²SCAN barriers, none of them O₂'s, differed in VASP by 0.05 eV (root mean square; 4% of their mean), and the oxide ion's by 9%. Against the RPA at the same structures, 131 barriers of F, Cl, N₂ and the oxide ion differed by 8% in r²SCAN, 4% in HSE06, 5% in DD-PBE0 and 14% in HISS (root mean squares, over their mean of 1.3 eV). But 31 of a peroxide were on average 5% under the RPA's in r²SCAN, and 28% over it in HSE06, 33% in DD-PBE0 and 55% in HISS. These defects' prefactors weren't tested, and nor was the harmonic approximation.", "lab_check": "We know of no measured barrier or rate that is surely this defect's, so these values are unchecked.", "cell": {"atoms": "In24 Ga24 Zn24 O96", "side_Å": 13.43, "film's_density_g/cm³": 5.24}, "site": "cell 7, site 77, an O that was chosen at random, apart from its cell's others", "charges": [{"charge": "−2", "start": {"it_is": "an oxide ion", "its_anions": [{"atom": "O", "its_metals_(and_how_many_O_each_has)": "Zn at 2.03 Å (4 O), Zn at 2.04 Å (4 O), In at 2.24 Å (5 O), In at 2.37 Å (6 O)", "Bader_charge_e": -1.3}]}, "other_charges'_lowest_forms,_with_electrons_at_the_conduction_edge": {"0": {"away_Å": 2.0, "over_this_start,_with_that_move_but_no_barrier_eV": {"r²SCAN": 2.03, "HSE06": 2.39, "DD-PBE0": 3.47, "HISS": 3.26, "HSE06, relaxed": 2.48}}, "−1": {"away_Å": 2.3, "over_this_start,_with_that_move_but_no_barrier_eV": {"r²SCAN": 1.24, "HSE06": 1.67, "DD-PBE0": 2.25, "HISS": 2.21, "HSE06, relaxed": 1.64}}}, "search": "22 relaxations at neighbouring places, 14 NEBs and 17 saddles, some of which may be the same", "hops": [{"hop": "the spare oxide ion moves on", "the_spare's_place_moves,_whichever_O_takes_it,_by_Å": 2.24, "saddles_on_the_way": 2, "film's_change": {"furthest_move": "O by 2.24 Å", "move_over_0.5_Å": "3 O, 3 Zn and 1 In", "bonds_broken": "1 In–O and 1 Zn–O", "bonds_made": "1 In–O and 2 Zn–O"}, "saddle": {"its_unstable_mode_moves_most": "O", "moving_O's_metals": "Zn at 1.88 Å (3 O), Zn at 2.12 Å (5 O), In at 2.15 Å (5 O)", "atoms_within_3.5_Å_of_the_moving_O_xyz": "O 0.00 0.00 0.00; Zn 0.73 -1.73 -0.09; Zn 0.31 2.05 -0.46; In -1.05 0.67 1.75; O 0.51 1.49 -2.35; O -0.24 2.49 1.33; O -0.45 -1.08 2.67; O 1.29 -1.74 -1.96; In -1.36 0.61 -2.71; Zn 1.90 0.07 -2.45; O -2.16 1.94 -1.21; O -3.06 0.43 1.28; O 2.98 -1.00 1.19; In 1.60 -1.29 2.70", "imaginary_wavenumber_cm⁻¹": 68}, "end": {"it_is": "an oxide ion", "its_anions": [{"atom": "O", "its_metals_(and_how_many_O_each_has)": "Zn at 1.99 Å (4 O), In at 2.27 Å (6 O), Zn at 2.28 Å (5 O), In at 2.32 Å (5 O)", "Bader_charge_e": -1.3}]}, "end_over_the_start_eV": {"r²SCAN": 0.35, "HSE06": 0.38, "DD-PBE0": 0.43, "HISS": 0.49, "HSE06, relaxed": 0.39}, "barrier_eV": {"r²SCAN": 0.64, "HSE06": 0.65, "DD-PBE0": 0.7, "HISS": 0.75, "HSE06, relaxed": 0.65}, "barrier's_range_across_methods": {"eV": 0.11, "percent_of_their_mean": 17}, "zero-point_change_eV": -0.02, "rates": {"100 °C": {"prefactor_THz": 18.0, "log10_of_the_rate_per_second": {"r²SCAN": 4.7, "HSE06": 4.4, "DD-PBE0": 3.8, "HISS": 3.1, "HSE06, relaxed": 4.4}, "range_in_decades": 1.5}, "250 °C": {"prefactor_THz": 17.0, "log10_of_the_rate_per_second": {"r²SCAN": 7.1, "HSE06": 6.9, "DD-PBE0": 6.5, "HISS": 6.0, "HSE06, relaxed": 6.9}, "range_in_decades": 1.1}, "400 °C": {"prefactor_THz": 16.0, "log10_of_the_rate_per_second": {"r²SCAN": 8.4, "HSE06": 8.3, "DD-PBE0": 8.0, "HISS": 7.6, "HSE06, relaxed": 8.3}, "range_in_decades": 0.8}}}, {"hop": "the spare oxide ion moves on", "the_spare's_place_moves,_whichever_O_takes_it,_by_Å": 4.02, "saddles_on_the_way": 1, "film's_change": {"furthest_move": "O by 1.91 Å", "move_over_0.5_Å": "6 O, 2 Zn and 1 In", "bonds_broken": "2 In–O and 2 Zn–O", "bonds_made": "2 Ga–O and 2 Zn–O"}, "saddle": {"its_unstable_mode_moves_most": "O", "moving_O's_metals": "Zn at 2.00 Å (4 O), Ga at 2.01 Å (5 O), In at 2.15 Å (6 O)", "atoms_within_3.5_Å_of_the_moving_O_xyz": "O 0.00 0.00 0.00; Zn 1.48 -0.96 0.94; Ga 0.14 -1.48 -1.35; In -0.95 1.42 -1.32; O 2.08 -1.19 -0.99; O -1.13 -0.53 -2.33; Zn 2.23 1.00 -1.22; Zn -2.48 -1.27 -0.35; O -1.09 -2.57 -0.42; O 0.92 2.50 -1.02; O -3.02 0.60 -0.56; O 0.88 -2.65 1.70; O 2.64 0.16 2.06; O -1.81 2.90 0.08", "imaginary_wavenumber_cm⁻¹": 66}, "end": {"it_is": "an oxide ion", "its_anions": [{"atom": "O", "its_metals_(and_how_many_O_each_has)": "Ga at 1.86 Å (5 O), Zn at 1.90 Å (4 O), Ga at 1.95 Å (5 O)", "Bader_charge_e": -1.32}]}, "end_over_the_start_eV": {"r²SCAN": 0.29, "HSE06": 0.15, "DD-PBE0": 0.15, "HISS": 0.1, "HSE06, relaxed": 0.16}, "barrier_eV": {"r²SCAN": 0.85, "HSE06": 0.84, "DD-PBE0": 0.92, "HISS": 1.05, "HSE06, relaxed": 0.84}, "barrier's_range_across_methods": {"eV": 0.2, "percent_of_their_mean": 23}, "zero-point_change_eV": -0.06, "rates": {"100 °C": {"prefactor_THz": 83.0, "log10_of_the_rate_per_second": {"r²SCAN": 2.4, "HSE06": 2.5, "DD-PBE0": 1.5, "HISS": -0.2, "HSE06, relaxed": 2.5}, "range_in_decades": 2.7}, "250 °C": {"prefactor_THz": 64.0, "log10_of_the_rate_per_second": {"r²SCAN": 5.6, "HSE06": 5.7, "DD-PBE0": 5.0, "HISS": 3.7, "HSE06, relaxed": 5.7}, "range_in_decades": 2.0}, "400 °C": {"prefactor_THz": 58.0, "log10_of_the_rate_per_second": {"r²SCAN": 7.4, "HSE06": 7.5, "DD-PBE0": 6.9, "HISS": 5.9, "HSE06, relaxed": 7.5}, "range_in_decades": 1.5}}}], "barriers_of_the_other_hops_that_were_found,_in_r²SCAN_at_the_lower_cutoff_eV": [0.92, 1.61, 1.8]}, {"charge": "0", "start": {"it_is": "a peroxide ion", "bonds": ["O–O at 1.533 Å"], "its_anions": [{"atom": "O", "its_metals_(and_how_many_O_each_has)": "In at 2.14 Å (4 O), In at 2.15 Å (5 O)", "Bader_charge_e": -0.75}, {"atom": "O", "its_metals_(and_how_many_O_each_has)": "Zn at 2.04 Å (4 O), In at 2.28 Å (5 O)", "Bader_charge_e": -0.71}]}, "other_charges'_lowest_forms,_with_electrons_at_the_conduction_edge": {"−1": {"away_Å": 1.8, "over_this_start,_with_that_move_but_no_barrier_eV": {"r²SCAN": -0.79, "HSE06": -0.71, "DD-PBE0": -1.22, "HISS": -1.05, "HSE06, relaxed": -0.84}}, "−2": {"away_Å": 2.0, "over_this_start,_with_that_move_but_no_barrier_eV": {"r²SCAN": -2.03, "HSE06": -2.39, "DD-PBE0": -3.47, "HISS": -3.26, "HSE06, relaxed": -2.48}}}, "search": "36 relaxations at neighbouring places, 14 NEBs and 23 saddles, some of which may be the same", "hops": [{"hop": "the O–O bond passes to another pair of O", "saddles_on_the_way": 2, "film's_change": {"furthest_move": "O by 1.70 Å", "move_over_0.5_Å": "2 O and 1 Zn", "bonds_broken": "1 In–O and 2 Zn–O", "bonds_made": "2 In–O and 1 Zn–O"}, "saddle": {"its_unstable_mode_moves_most": "O", "bonds": ["O–O at 1.903 Å"], "its_anions": [{"atom": "O", "its_metals_(and_how_many_O_each_has)": "In at 2.28 Å (6 O), In at 2.36 Å (5 O), In at 2.41 Å (5 O)", "Bader_charge_e": -0.7}, {"atom": "O", "its_metals_(and_how_many_O_each_has)": "Ga at 2.03 Å (5 O), In at 2.11 Å (5 O), In at 2.20 Å (6 O)", "Bader_charge_e": -1.02}], "moving_O's_metals": "In at 2.28 Å (6 O), In at 2.36 Å (5 O), In at 2.41 Å (5 O)", "atoms_within_3.5_Å_of_the_moving_O_xyz": "O 0.00 0.00 0.00; O -0.74 -1.07 1.39; O 1.01 0.84 -1.64; In -0.16 0.94 2.08; In 2.34 0.27 -0.09; In -0.42 2.19 -0.90; O 2.05 1.15 1.71; O -0.78 2.68 1.16; In -1.44 -2.71 0.26; O 2.72 -1.68 0.37; O -2.37 1.89 -1.40; O -1.65 -2.37 -1.79", "imaginary_wavenumber_cm⁻¹": 283}, "end": {"it_is": "a peroxide ion", "bonds": ["O–O at 1.476 Å"], "its_anions": [{"atom": "O", "its_metals_(and_how_many_O_each_has)": "Ga at 2.00 Å (5 O), In at 2.12 Å (5 O)", "Bader_charge_e": -0.73}, {"atom": "O", "its_metals_(and_how_many_O_each_has)": "In at 2.09 Å (5 O), In at 2.46 Å (5 O)", "Bader_charge_e": -0.68}]}, "end_over_the_start_eV": {"r²SCAN": 0.27, "HSE06": 0.26, "DD-PBE0": 0.25, "HISS": 0.23, "HSE06, relaxed": 0.26}, "barrier_eV": {"r²SCAN": 0.83, "HSE06": 1.25, "DD-PBE0": 1.37, "HISS": 1.54, "HSE06, relaxed": 1.25}, "barrier's_range_across_methods": {"eV": 0.71, "percent_of_their_mean": 57}, "zero-point_change_eV": -0.04, "rates": {"100 °C": {"prefactor_THz": 9.5, "log10_of_the_rate_per_second": {"r²SCAN": 1.8, "HSE06": -3.9, "DD-PBE0": -5.5, "HISS": -7.8, "HSE06, relaxed": -3.9}, "range_in_decades": 9.6}, "250 °C": {"prefactor_THz": 8.0, "log10_of_the_rate_per_second": {"r²SCAN": 4.9, "HSE06": 0.8, "DD-PBE0": -0.3, "HISS": -2.0, "HSE06, relaxed": 0.8}, "range_in_decades": 6.8}, "400 °C": {"prefactor_THz": 7.4, "log10_of_the_rate_per_second": {"r²SCAN": 6.6, "HSE06": 3.5, "DD-PBE0": 2.6, "HISS": 1.3, "HSE06, relaxed": 3.5}, "range_in_decades": 5.3}}}], "barriers_of_the_other_hops_that_were_found,_in_r²SCAN_at_the_lower_cutoff_eV": [1.18, 1.27, 1.46, 2.29], "notes": ["In r²SCAN, HSE06, DD-PBE0, HISS and relaxed HSE06, another charge's lowest form lies under the top of every hop that was found, so it may sooner change its charge in a film that has free electrons. Doing so in place may take more."]}], "note_on_the_runs": "A run of rough relaxations has up to four, with the time of all and the steps of the longest.", "run_times": ["rough r²SCAN relaxations of a search, in our DFT code, 15 runs (169 atoms): 401 to 2,311 s each on 4 vCPUs (AMD EPYC, Intel Xeon).", "rough r²SCAN bands, with their saddles and descents, in our DFT code, 28 runs (169 atoms): 255 to 4,748 s each on 4 vCPUs (AMD EPYC, AMD EPYC 9755, Intel Xeon).", "r²SCAN saddle search and single point, in our DFT code, 3 runs (169 atoms): 316 to 544 s each on 8 vCPUs (AMD EPYC 9755).", "single points in HSE06, DD-PBE0, HISS, with the search for lower states, in our DFT code, 6 runs (169 atoms): 39 to 49 s each on one H100.", "HSE06 saddle search and single point, in our DFT code, 3 runs (169 atoms): 32 to 42 s each on one H100.", "r²SCAN relaxation and single point, in our DFT code, 3 runs (169 atoms): 253 to 308 s each on 8 vCPUs (AMD EPYC 9755).", "HSE06 relaxation and single point, in our DFT code, 3 runs (169 atoms): 26 to 33 s each on one H100.", "the whole cell's rough r²SCAN force constants, by finite differences, in our DFT code, 5 runs (169 atoms): 189 to 262 s each on one H100."]}